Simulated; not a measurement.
{"formula": "Gd6ZnSi2S14", "space_group": "P3", "property": "band gap", "method": {"name": "HSE06, without phonons or spin–orbit coupling", "program": "dft", "known_error": "In our tests on 150 semiconductors to which it gave 1 to 4 eV, HSE06 missed the measured gap by 0.3 eV on average, and was up to about 1 eV too narrow in ionic ones."}, "notes": ["The least direct gap is taken within one spin.", "HSE06 with spin–orbit coupling isn't set up here for magnets.", "The remaining notes are on the crystal's structure and ground state.", "r²SCAN can choose the wrong magnetic order, or give one to a crystal that really has none."], "caution": "The crystal's structure or ground state is in some doubt; see the notes after the results.", "values": {"band_gap_eV": 2.94, "gap_type": "between opposite spins", "valence_top_at": "M", "conduction_bottom_at": "K", "least_direct_gap_eV": 3.01, "least_direct_gap_at": "M", "band_gap_with_spin_orbit_eV": null}, "structure": {"cell": {"a": 9.946, "c": 5.683}, "sites": [["Gd", "3d", 0.1273, 0.3563, 0], ["Gd", "3d", 0.3572, 0.2291, 0.4965], ["Zn", "1a", 0, 0, 0.7606], ["Si", "1b", "1/3", "2/3", 0.415], ["Si", "1c", "2/3", "1/3", 0.9073], ["S", "1b", "1/3", "2/3", 0.7832], ["S", "1c", "2/3", "1/3", 0.2763], ["S", "3d", 0.0902, 0.247, 0.5343], ["S", "3d", 0.1082, 0.5855, 0.2679], ["S", "3d", 0.2483, 0.16, 0.0145], ["S", "3d", 0.5229, 0.108, 0.7618]], "relaxed_in": "r²SCAN", "starting_structure": "a guess, made by putting other elements into another crystal's structure, and relaxing or resizing it with learned potentials"}, "ground_state": {"method": "r²SCAN", "program": "dft", "energy_above_hull_meV_per_atom": 0, "band_gap_eV": 2.3, "magnetic_order": "ferrimagnetic", "kind_of_order_is_decided_in_this_method": false}, "notes_on_the_results": {"notes": ["The valence top is in the spin of the positive moments, and the conduction bottom in the other.", "At their nearest, the two edges' k-points lie 0.21 Å⁻¹ apart.", "The remaining notes are on the crystal's structure and ground state.", "The magnetic order is undecided, since the lowest states are too close to rank with confidence. Its opposed Gd moments are equal, as in an antiferromagnet, and it counts as ferrimagnetic only because no symmetry relates their sites."]}, "run_times": {"this_property": ["HSE06 single point with band energies (23 atoms, 18 k-points, bands at 7 k-points, spin-polarised): 2.2 min on 16 vCPUs (AMD EPYC)."]}}